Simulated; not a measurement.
{"subject": "a clean grain boundary", "material": "HfN (rock salt)", "boundary": "Σ7 (321)[-111] symmetric tilt boundary", "method": "Plane-wave PAW DFT in our DFT code, at 0 K, without vibrations or spin–orbit coupling. The cell is a periodic bicrystal of 80 atoms, with two equivalent boundaries about 13 Å apart. r²SCAN relaxed its atoms (to 0.01 eV/Å, from a shaken start in place of the program's test for saddles) and its third vector, with the other two held at r²SCAN's bulk lattice. The boundary's energy is the bicrystal's excess over the perfect crystal, on the same k-points in the plane. The work of separation is the energy to part one boundary into two faces in the same repeat, so it has no plastic work and no larger reconstruction. The faces are as the cut leaves them, and may keep part of the boundary. r²SCAN relaxed the faces on a coarser mesh, and their energy is on the bicrystal's. The values in PBEsol and RPBE are single points on r²SCAN's structures, scaled evenly to each method's own bulk volume. The bicrystal's mesh has 86 k-points, a Gaussian smearing of 0.15 eV is extrapolated to none, and the smooth cutoff's middle is 510 eV in r²SCAN, 480 eV in PBEsol and 480 eV in RPBE. The search for lower electronic states was on for these energies.", "search": "Potentials only proposed the structures. 1,501 trials, many with annealing, varied the grains' slide and the boundary's number of atoms, in repeats of up to 2 coincidence cells, at the crystal's own composition. Most ran on the learned potential NEP89, and the learned potential PET-MAD ranked the best. The first two searches, which were independent, ended on the same energy. r²SCAN relaxed 4 candidates, and this is the lowest that ended soundly, or the simplest within 0.003 J/m² plus 0.7% of it. The cut is the weakest that the potential found among 57 flat and wavy ones, with the two weakest compared in r²SCAN.", "lab_check": "Our energies of conducting compounds' boundaries have no lab check, as we found no usable measurement.", "our_tests": "These are of samples from all our crystals. Of 62 boundaries searched again, about three times as long and from other seeds, 4 fell by 3 to 5% in energy and no other by over 1%. In 30, grains 1.7 times as thick changed the energy by 1.3% on average (at most 6.5%), and the excess volume by 0.03 Å (10% of its mean). Relaxing 13 again, with no symmetry and the program's own tolerances and test for saddles, left 12 within 0.5%, while one grain of the other transformed. On six, VASP's r²SCAN was within 3% of our DFT code's in the work of separation, and in the energy within 4%, or 0.003 J/m² for a twin of 0.02.", "doubts": ["Its work of separation is an upper bound, as a larger repeat or a further search may find a weaker cut."], "geometry": {"relation": "The upper grain is the lower one turned by 180° about the boundary's normal.", "disorientation_deg": 38.2, "lower_grain's_directions": {"x": "[-111]", "y": "[1-45]"}, "r²SCAN_lattice_constants_A": [4.525, 4.525, 4.525], "in_series": ["symmetric tilt about [-111], at 38.2° (the tilt angle, which is 0° on (110))", "symmetric tilt about [11-2], at 135.6° (the tilt angle, which is 0° on (1-10))"]}, "boundary_energy_J_m2": {"r²SCAN": 2.024, "PBEsol": 2.352, "RPBE": 1.767}, "work_of_separation_J_m2": {"r²SCAN": 2.82, "PBEsol": 3.09, "RPBE": 2.22}, "agreement": "The methods agree on the sign of the boundary's energy, and span 29% of r²SCAN's value. The methods agree on the sign of the work of separation, and span 31% of r²SCAN's value.", "r²SCAN_plain_faces": {"about": "r²SCAN relaxed the perfect crystal's slab, 14 Å thick or more and in its smallest repeat, at the flat cut on this plane that the potential found weakest. Where the grains' planes differ, it's the mean of their two slabs. The work to those faces is the work of that cleaving less the boundary's energy.", "work_of_cleaving_the_perfect_crystal_J_m2": 5.0, "work_of_separation_to_those_faces_J_m2": 2.98}, "r²SCAN_form": {"about": "A bond joins unlike atoms within 2.83 Å, so any between like atoms go uncounted. An atom is disturbed if its nearest shells, of twelve or more atoms, lie, as a root mean square, over a tenth of the shortest bond from their places in either grain. A hole's radius is the distance from its middle to the nearest nucleus. Counts are for one boundary.", "excess_volume_A3_per_A2": 0.66, "repeat_in_coincidence_cells": 1, "repeat's_area_A2": 38.3, "the_boundary's_plane_is": "no mirror or glide plane", "disturbed_atoms_per_nm2": 52.2, "net_bonds_missing_per_nm2": 15.7, "bonds_cut_in_separation_per_nm2": 20.9, "shortest_distances_A": {"bicrystal": {"Hf–Hf": 2.85, "Hf–N": 2.09, "N–N": 2.89}, "bulk": {"Hf–Hf": 3.2, "Hf–N": 2.26, "N–N": 3.2}}, "roomiest_hole's_radius_A": {"bicrystal": 2.17, "bulk": 1.96}}, "r²SCAN_sites": {"about": "The 12 most disturbed of the boundary's unlike sites, and then the bulk's.", "columns": ["element", "height_over_the_boundary_A", "in_each_repeat", "bonds", "shortest_bond_A", "mean_bond_A", "voronoi_volume_A3", "bader_charge_e"], "rows": [["Hf", -0.67, 1, 4, 2.15, 2.17, 13.9, 1.49], ["N", -0.66, 1, 4, 2.09, 2.12, 13.3, -1.8], ["N", 0.88, 1, 5, 2.15, 2.22, 13.1, -1.9], ["Hf", 0.88, 1, 5, 2.09, 2.23, 13.2, 1.89], ["Hf", -0.64, 1, 6, 2.16, 2.4, 13.9, 1.85], ["N", -0.83, 1, 6, 2.17, 2.37, 13.6, -1.95], ["N", -1.77, 1, 5, 2.13, 2.22, 13.3, -1.9], ["Hf", 1.43, 1, 5, 2.22, 2.33, 14.9, 1.88], ["N", 1.49, 1, 5, 2.12, 2.26, 14.1, -1.85], ["Hf", -1.59, 1, 5, 2.1, 2.23, 13.7, 1.95], ["N", 2.14, 1, 5, 2.2, 2.22, 12.9, -1.89], ["Hf", 2.08, 1, 5, 2.23, 2.28, 13.6, 1.48], ["Hf", "bulk", null, 6, 2.26, 2.26, 11.6, 2.02], ["N", "bulk", null, 6, 2.26, 2.26, 11.6, -2.02]]}, "r²SCAN_other_forms": [{"repeat_in_coincidence_cells": 1, "boundary_energy_J_m2": 2.06, "excess_volume_A3_per_A2": 0.57}, {"repeat_in_coincidence_cells": 2, "boundary_energy_J_m2": 2.072, "excess_volume_A3_per_A2": 0.77}], "r²SCAN_structure": {"about": "The relaxed bicrystal, in Cartesian Å. One boundary lies at z = 12.76, and the other at about 0.", "cell": [[5.225, 4.888, 0.0], [-2.613, 4.888, 0.0], [0.0, 0.0, 25.516]], "atoms": ["Hf -1.16 5.83 0.88", "N 2.71 5.85 0.88", "Hf -1.17 2.64 1.43", "N 0.10 7.41 1.49", "Hf 3.97 4.31 2.08", "N 0.01 4.40 2.14", "Hf 1.40 6.04 2.58", "N 0.05 1.26 2.68", "Hf 1.37 3.00 3.18", "N 2.71 7.83 3.22", "N 2.66 4.71 3.89", "Hf -1.28 4.75 3.89", "Hf 3.97 6.47 4.45", "N 0.05 6.47 4.46", "Hf 1.36 8.20 5.06", "N 0.05 3.32 5.06", "Hf 1.34 5.05 5.69", "N 0.02 0.18 5.70", "N 2.66 6.81 6.28", "Hf 1.35 1.91 6.29", "N 2.66 3.67 6.89", "Hf -1.27 3.68 6.90", "N 0.06 5.42 7.49", "Hf 3.96 5.42 7.50", "Hf 1.35 7.16 8.09", "N 0.03 2.28 8.11", "N 2.65 8.90 8.70", "Hf 1.33 4.00 8.76", "Hf -1.25 5.79 9.27", "N 2.60 5.77 9.33", "N 2.64 2.61 9.90", "Hf -1.27 2.60 9.98", "Hf 3.91 4.38 10.50", "N 0.07 4.34 10.52", "N 0.03 1.26 10.99", "Hf 1.39 6.15 11.17", "N 2.53 7.87 11.93", "Hf -1.40 4.72 12.09", "N 2.54 4.64 12.10", "Hf 1.21 2.94 12.12", "Hf 3.78 3.95 13.63", "N -0.10 3.92 13.64", "Hf 3.79 7.13 14.19", "N 2.51 2.36 14.25", "Hf -1.35 5.47 14.84", "N 2.60 5.38 14.89", "Hf 1.21 3.73 15.34", "N 2.56 8.52 15.44", "Hf 1.24 6.78 15.94", "N -0.09 1.94 15.98", "N -0.05 5.06 16.64", "Hf 3.89 5.03 16.65", "Hf -1.36 3.30 17.21", "N 2.56 3.31 17.22", "Hf 1.25 1.58 17.81", "N 2.56 6.46 17.82", "Hf 1.27 4.72 18.45", "N 2.59 9.60 18.46", "N -0.05 2.97 19.04", "Hf 1.26 7.87 19.05", "N -0.05 6.11 19.65", "Hf 3.88 6.09 19.66", "N 2.55 4.36 20.25", "Hf -1.35 4.35 20.26", "Hf 1.26 2.62 20.84", "N 2.58 7.50 20.86", "N -0.03 0.87 21.45", "Hf 1.28 5.78 21.52", "Hf 3.87 3.99 22.03", "N 0.01 4.01 22.09", "N -0.03 7.17 22.66", "Hf 3.89 7.17 22.73", "Hf -1.29 5.40 23.26", "N 2.54 5.43 23.28", "N 2.58 8.52 23.75", "Hf 1.22 3.63 23.93", "N 0.08 1.90 24.68", "Hf 4.01 5.05 24.85", "N 0.07 5.13 24.85", "Hf 1.40 6.84 24.88"]}, "notes_on_the_results": {"doubts": ["In r²SCAN, PBEsol and RPBE the cleaved cell is spin-polarised."]}, "run_times": ["search for the boundary's low forms, on the learned potential NEP89 (in LAMMPS) and the learned potential PET-MAD, 2 runs: 827 to 831 s each on 16 vCPUs (AMD EPYC).", "r²SCAN relaxation of the bulk, in our DFT code (2 atoms): 20 s on 16 vCPUs (AMD EPYC).", "r²SCAN relaxation of one form of the boundary, with single points of it and of the perfect crystal, in our DFT code, 3 runs (80 to 88 atoms): 511 to 832 s each on 16 vCPUs (AMD EPYC, AMD EPYC 9R45).", "r²SCAN relaxation of one form of the boundary, with single points of it and of the perfect crystal, in our DFT code (156 atoms): 804 s on 32 vCPUs (Intel Xeon).", "r²SCAN single points of the bicrystal and the perfect crystal, in our DFT code (80 atoms): 3,264 s on 16 vCPUs (Intel Xeon).", "search for the weakest cut, on the learned potential PET-MAD (80 atoms): 54 s on 16 vCPUs (Intel Xeon).", "r²SCAN relaxation and single point of the cleaved cell, in our DFT code, in which at least one calculation stopped for want of memory, 2 runs (80 atoms): 876 to 1,039 s each on 16 vCPUs (AMD EPYC, Intel Xeon).", "r²SCAN relaxation and single point of the cleaved cell, in our DFT code, 3 runs (48 to 80 atoms): 69 to 252 s each on one H100.", "PBEsol relaxation of the bulk, in our DFT code (2 atoms): 17 s on 16 vCPUs (AMD EPYC).", "PBEsol single points of the bicrystal and the perfect crystal, in our DFT code (80 atoms): 43 s on one H100.", "PBEsol single point of the cleaved cell, in our DFT code (80 atoms): 73 s on one H100.", "RPBE relaxation of the bulk, in our DFT code (2 atoms): 18 s on 16 vCPUs (AMD EPYC).", "RPBE single points of the bicrystal and the perfect crystal, in our DFT code (80 atoms): 37 s on one H100.", "RPBE single point of the cleaved cell, in our DFT code (80 atoms): 53 s on one H100.", "r²SCAN single points of the bicrystal and the perfect crystal, in our DFT code, 2 runs (88 to 156 atoms): 47 to 119 s each on one H100.", "search for the perfect crystal's weakest flat cut, on the learned potential PET-MAD (48 atoms): 23 s on 8 vCPUs (Intel Xeon)."]}